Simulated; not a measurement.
{"material": "I4/mmm Pt₂Si(100) on Fddd RuGa₂(111)", "family": "metals on semiconductors and insulators", "design": {"substrate": "RuGa2", "film": "Pt2Si", "fit": 1}, "method": "One abrupt interface between two stoichiometric slabs in vacuum, at 0 K, with the film strained to the substrate. Indices are on the axes of each space group's standard setting. Each crystal was relaxed beforehand in r²SCAN+rVV10 in VASP. The learned potential PET-MAD ranked its faces and endings, and with D3 chose the arrangement, and but for magnetic metals and some other magnets set the film's thinning and inner displacements and each slab's far face, which DFT holds as they are. r²SCAN+rVV10 in our DFT code (PAW, 480 eV, dipole correction) relaxed up to 6 Å on each side of the interface, and the same atoms of each slab alone, for up to three pairs of endings. The values are those of the pair with the highest work of separation less the cost of its two cuts, which is the potential's less what the bare slabs gain in DFT. Band edges are those of the unstrained bulk crystals in HSE06, plus any spin–orbit shift from r²SCAN in VASP, lined up by the atoms' potentials in each slab's middle, and followed to the interface along any field there.", "check_against_measurements": {"summary": "The barriers were compared with published measurements on 249 pairs, whatever face was measured and with a pair's two barriers related by its measured gap, and were 0.45 eV off for electrons and 0.53 for holes (root mean square), with the largest misses on wide gaps. Their differences between two substrates under one metal beat predicting none, though for electrons only narrowly without the gaps of over 5 eV, but those between two metals on one substrate didn't: they were 0.44 eV off against 0.38, though 70% of those measured at 0.2 eV or more had the right sign. The works were compared with those of 62 pairs, mostly from liquid drops on ceramics or glass and then raised by 28% (the median by which the solid metals' calculated surface energies exceed their liquids' measured surface tensions), and were 0.76 J/m² too high on average, most of all on nitrides, SiC and diamond, and their differences were worse than predicting none (1.04 against 0.54 J/m²). The dipole is unchecked. Where two metals' barriers were calculated to differ by 0.65 eV or more, the measured difference was typically a third of that, so a ranking of metals is the calculation's, and may not hold in real contacts. The 25 electron barriers that were calculated at 0.6 eV or less, with 1.5 eV or more for holes, were 0.5 eV too low on average. About a fifth of the library was added after this comparison: most of its magnets, ordered alloys and semimetals, every crystal of over 24 atoms, and those with Pr, Nd or a noble gas. Eleven electron barriers with those metals, seven of them Cr's, were then 0.77 eV off, or 0.43 without Cr on BN, which was 2.2 eV too low. Three more were stopped unfinished.", "properties": {"electron barrier": {"bar": "missed, with an error in a change of substrate of 0.63 eV, against a bar of 0.40 and 1.31 for predicting no change", "least_change_taken_as_resolved": "0.65 eV"}, "hole barrier": {"bar": "missed, with an error in a change of substrate of 0.80 eV, against a bar of 0.40 and 1.71 for predicting no change", "least_change_taken_as_resolved": "0.8 eV"}}, "failed": {"a barrier's change between two metals on one substrate": "an error of 0.44 eV, against a bar of 0.40 and 0.38 for predicting no change", "work of separation": "an error in a change of 1.04 J/m², against a bar of 0.45 and 0.54 for predicting no change"}}, "known_limit": "Against measurements of liquid metals on crystals with a gap, this method's works of separation did worse than predicting no change. They are those of ideal, clean faces, and can be many times the measured ones, above all on diamond, SiC and nitrides.", "warnings": ["Nothing tests how far the two crystals would react in time, or whether this interface could be grown. Other faces, endings or oxygen contents can give very different values."], "caution": "Some of these results are doubtful; see the notes after them.", "substrate": {"formula": "RuGa2", "space_group": "Fddd", "lattice_lengths_A": [4.714, 8.158, 8.668], "face": "(111)", "cells_in_the_ending": 1, "outer_planes_before_relaxing": "Ga, RuGa at 1.1 Å, RuGa at 2.3 Å", "on_the_relaxed_bare_face": "each element's outermost atom lies at a depth of 0.0 Å for Ga and 1.1 Å for Ru", "hse06_gap_eV": 0.59, "r2scan_rvv10_gap_without_spin_orbit_coupling_eV": 0.28, "spin_orbit_coupling_included": true, "bare_ionisation_energy_eV": 4.25, "bare_electron_affinity_eV": 3.67}, "film": {"formula": "Pt2Si", "space_group": "I4/mmm", "lattice_lengths_A": [3.938, 3.938, 5.954], "face": "(100)", "cells_in_the_ending": 1, "outer_planes_before_relaxing": "Pt₂Si, Pt₂Si at 2.0 Å", "on_the_relaxed_bare_face": "each element's outermost atom lies at a depth of 0.0 Å for Si and 0.1 Å for Pt", "note": "The lattice lengths are the unstrained crystal's, and the bare levels the strained film's.", "bare_work_function_eV": 5.32}, "fit": "2 cells of Pt₂Si(100) on 2 of RuGa₂(111), with [001] along [01-1], in 45.1 Å² and 108 atoms; the film is strained by +1.1% and −4.8% in the plane and +2.5% along its normal", "values": {"electron_barrier_eV": 0.96, "hole_barrier_eV": -0.37, "work_of_separation_J_per_m2": 2.93, "shortest_distance_across_A": 2.46, "interface_dipole_eV": 0.69}, "standard_errors": {"electron_barrier_eV": 0.37, "hole_barrier_eV": 0.37, "interface_dipole_eV": 0.37}, "definitions": {"electron_barrier_eV": "The substrate's conduction edge less the Fermi level.", "hole_barrier_eV": "The Fermi level less the substrate's valence edge.", "work_of_separation_J_per_m2": "The energy to part the interface into two relaxed slabs, with the film still strained.", "shortest_distance_across_A": "The shortest distance between an atom of the substrate and one of the film.", "interface_dipole_eV": "How far joining raises the film's levels against the substrate's, from where a common vacuum level puts them.", "standard_errors": "Rough allowances for tied endings, a field in a slab, charge in r²SCAN's bands or a semimetal's gap on the k-mesh. They aren't statistical, and leave out the method's own error."}, "search": ["the learned potential PET-MAD, with D3's dispersion, relaxed 32 placings, and has a work of separation of 3.06 J/m² for this one", "RuGa₂ ends, before relaxing and in one cell of its face, in Ga, RuGa at 1.1 Å, RuGa at 2.3 Å", "Pt₂Si ends, before relaxing and in one cell of its face, in Pt₂Si, Pt₂Si at 2.0 Å"], "other_endings": [], "bonding": "shortest distance across 2.46 Å (Pt–Ga, the film's atom first); contacts within 1.17 times their covalent radii and 0.7 Å of both atoms' shortest: Pt–Ga 15.5 per nm² at 2.46–2.93 Å, Si–Ga 6.6 per nm² at 2.59–2.68 Å, Si–Ru 2.2 per nm² at 2.85 Å, Pt–Ru 8.9 per nm² at 2.97–3.11 Å", "structure": {"cell_A": [[-3.532, 4.791, 0.0], [-5.89, -4.791, 0.0], [0.0, 0.0, 48.0]], "symbols": "Ga Ga Ru Ru Ga Ga Ga Ga Ru Ru Ga Ga Ga Ga Ru Ru Ga Ga Ga Ga Ru Ru Ga Ga Ga Ga Ru Ru Ga Ga Ga Ga Ru Ru Ga Ga Ga Ga Ru Ru Ga Ga Ga Ga Ru Ru Ga Ga Ga Ga Ru Ru Ga Ga Ga Ga Ru Ru Ga Ga Ga Ga Ru Ru Ga Ga Ga Ga Ru Ru Ga Ga Pt Pt Si Pt Pt Si Pt Pt Si Pt Pt Si Pt Pt Si Pt Pt Si Pt Pt Si Pt Pt Si Pt Pt Si Pt Pt Si Pt Pt Si Pt Pt Si", "substrate_atoms": 72, "positions_from_the_learned_potential_A": [[-2.33, 3.11, 7.38], [-0.86, 0.53, 7.98], [-5.87, -1.92, 8.41], [-8.22, -0.05, 9.45], [-2.32, 2.15, 9.7], [-5.87, -0.57, 10.53], [-5.84, -3.13, 10.89], [-8.21, -1.17, 11.81], [-2.33, 1.07, 12.15], [-5.88, -1.76, 13.04], [-5.9, -4.29, 13.33], [-2.36, 2.46, 14.26], [-7.04, -0.09, 14.58], [-5.86, -2.92, 15.51], [-3.52, 4.13, 15.8], [-2.35, 1.3, 16.73], [-7.08, -1.24, 17.03], [-5.9, -4.07, 17.95], [-3.51, 2.96, 18.28], [-2.33, 0.13, 19.2], [-7.06, -2.4, 19.5], [-3.53, 4.35, 20.42], [-3.54, 1.81, 20.72], [-7.08, -1.02, 21.64], [-1.15, 1.22, 21.97], [-3.51, 3.18, 22.89], [-3.53, 0.65, 23.19], [-7.07, -2.18, 24.08], [-1.18, 0.07, 24.43], [-3.62, 2.0, 25.33], [-8.24, -0.61, 25.8], [-1.23, 1.57, 26.53], [-5.85, -1.08, 26.71], [-3.58, 0.84, 27.72], [-2.9, 3.1, 28.46], [-1.36, 0.6, 28.77], [-3.51, -1.68, 7.38], [-5.57, 0.53, 7.98], [-4.69, 2.87, 8.41], [-3.51, -0.05, 9.45], [-3.5, -2.64, 9.7], [-1.16, -0.57, 10.53], [-4.66, 1.66, 10.89], [-3.5, -1.17, 11.81], [-7.04, 1.07, 12.15], [-4.7, 3.03, 13.04], [-4.72, 0.5, 13.33], [-3.54, -2.33, 14.26], [-2.33, -0.09, 14.58], [-4.68, 1.87, 15.51], [-4.7, -0.67, 15.8], [-7.06, 1.3, 16.73], [-2.36, -1.24, 17.03], [-4.72, 0.72, 17.95], [-4.69, -1.83, 18.28], [-7.04, 0.13, 19.2], [-5.88, 2.39, 19.5], [-4.7, -0.44, 20.42], [-4.72, -2.98, 20.72], [-2.37, -1.02, 21.64], [-5.87, 1.22, 21.97], [-4.69, -1.61, 22.89], [-8.24, 0.65, 23.19], [-5.89, 2.6, 24.07], [-5.94, 0.09, 24.44], [-4.72, -2.85, 25.35], [-3.54, -0.56, 25.62], [-5.91, 1.48, 26.7], [-4.75, 3.75, 26.76], [-8.23, 0.83, 27.91], [-3.71, -1.65, 28.14], [-5.78, -0.07, 28.94], [-1.42, 0.56, 40.58], [-3.18, 2.85, 40.57], [-3.78, 0.51, 40.62], [-4.64, 1.7, 38.55], [-2.92, -0.68, 38.55], [-4.07, 4.1, 38.68], [-1.39, 0.49, 36.56], [-3.23, 2.93, 36.56], [-3.78, 0.51, 36.57], [-4.64, 1.67, 34.55], [-2.94, -0.67, 34.56], [-4.07, 4.1, 34.57], [-1.45, 0.53, 32.62], [-3.19, 2.86, 32.6], [-3.82, 0.48, 32.46], [-4.6, 1.68, 30.4], [-2.93, -0.67, 30.38], [-4.12, 4.04, 30.82], [-4.37, -1.84, 40.58], [-6.13, 0.45, 40.57], [-6.72, -1.89, 40.62], [-7.59, -0.69, 38.55], [-5.86, -3.07, 38.55], [-7.02, 1.71, 38.68], [-4.34, -1.9, 36.56], [-6.17, 0.54, 36.56], [-6.72, -1.88, 36.57], [-7.57, -0.7, 34.54], [-5.87, -3.04, 34.55], [-7.02, 1.72, 34.55], [-4.31, -1.9, 32.51], [-6.18, 0.55, 32.52], [-6.69, -1.85, 32.46], [-7.62, -0.7, 30.48], [-5.88, -3.15, 30.53], [-7.05, 1.73, 30.42]], "relaxed_positions_A": [[-2.33, 3.11, 7.38], [-0.86, 0.53, 7.98], [-5.87, -1.92, 8.41], [-8.22, -0.05, 9.45], [-2.32, 2.15, 9.7], [-5.87, -0.57, 10.53], [-5.84, -3.13, 10.89], [-8.21, -1.17, 11.81], [-2.33, 1.07, 12.15], [-5.88, -1.76, 13.04], [-5.9, -4.29, 13.33], [-2.36, 2.46, 14.26], [-7.04, -0.09, 14.58], [-5.86, -2.92, 15.51], [-3.52, 4.13, 15.8], [-2.35, 1.3, 16.73], [-7.08, -1.24, 17.03], [-5.9, -4.07, 17.95], [-3.51, 2.96, 18.28], [-2.33, 0.13, 19.2], [-7.06, -2.4, 19.5], [-3.53, 4.35, 20.42], [-3.54, 1.81, 20.72], [-7.08, -1.02, 21.64], [-1.15, 1.22, 21.97], [-3.51, 3.18, 22.89], [-3.53, 0.65, 23.19], [-7.07, -2.17, 24.11], [-1.16, 0.08, 24.42], [-3.6, 2.03, 25.32], [-8.21, -0.58, 25.8], [-1.21, 1.58, 26.52], [-5.8, -1.07, 26.73], [-3.57, 0.84, 27.75], [-2.91, 3.1, 28.47], [-1.34, 0.61, 28.77], [-3.51, -1.68, 7.38], [-5.57, 0.53, 7.98], [-4.69, 2.87, 8.41], [-3.51, -0.05, 9.45], [-3.5, -2.64, 9.7], [-1.16, -0.57, 10.53], [-4.66, 1.66, 10.89], [-3.5, -1.17, 11.81], [-7.04, 1.07, 12.15], [-4.7, 3.03, 13.04], [-4.72, 0.5, 13.33], [-3.54, -2.33, 14.26], [-2.33, -0.09, 14.58], [-4.68, 1.87, 15.51], [-4.7, -0.67, 15.8], [-7.06, 1.3, 16.73], [-2.36, -1.24, 17.03], [-4.72, 0.72, 17.95], [-4.69, -1.83, 18.28], [-7.04, 0.13, 19.2], [-5.88, 2.39, 19.5], [-4.7, -0.44, 20.42], [-4.72, -2.98, 20.72], [-2.37, -1.02, 21.64], [-5.87, 1.22, 21.97], [-4.69, -1.61, 22.89], [-8.24, 0.65, 23.19], [-5.88, 2.61, 24.09], [-5.92, 0.09, 24.42], [-4.7, -2.82, 25.33], [-3.52, -0.54, 25.6], [-5.89, 1.49, 26.65], [-4.73, 3.77, 26.79], [-8.2, 0.84, 27.96], [-3.67, -1.64, 28.11], [-5.77, 0.01, 28.91], [-1.42, 0.57, 40.61], [-3.17, 2.86, 40.6], [-3.77, 0.52, 40.65], [-4.63, 1.71, 38.58], [-2.91, -0.67, 38.58], [-4.06, 4.12, 38.71], [-1.38, 0.5, 36.59], [-3.22, 2.94, 36.59], [-3.77, 0.53, 36.6], [-4.64, 1.69, 34.57], [-2.94, -0.67, 34.57], [-4.07, 4.11, 34.58], [-1.45, 0.56, 32.64], [-3.17, 2.87, 32.62], [-3.82, 0.5, 32.44], [-4.62, 1.7, 30.41], [-2.91, -0.65, 30.4], [-4.11, 4.07, 30.86], [-4.36, -1.83, 40.61], [-6.12, 0.47, 40.6], [-6.71, -1.87, 40.65], [-7.58, -0.68, 38.58], [-5.86, -3.06, 38.58], [-7.01, 1.72, 38.71], [-4.33, -1.89, 36.59], [-6.16, 0.55, 36.59], [-6.72, -1.87, 36.6], [-7.56, -0.68, 34.56], [-5.85, -3.03, 34.57], [-7.01, 1.73, 34.56], [-4.31, -1.88, 32.52], [-6.17, 0.57, 32.52], [-6.68, -1.83, 32.47], [-7.62, -0.69, 30.49], [-5.88, -3.14, 30.55], [-7.06, 1.75, 30.4]], "largest_force_eV_per_A": 0.027}, "notes_on_the_results": {"warnings": ["Alone, the slab of RuGa₂ has states deep in its gap, as a face that isn't fully reconstructed does. Its bare levels, the dipole and the work may therefore be far from a real surface's, and so may the line-up where the crystals hardly bond.", "The Fermi level has reached r²SCAN's own valence band, whose carriers hold it back, so the barriers are less sure. The edges are read just behind the relaxed atoms.", "A negative barrier's size isn't reliable, since the edges were corrected after the charge had settled, and the k-mesh misses the band's extremum. It means that there is little or no barrier, and that the other is about the gap."]}, "run_times": ["structure search with the learned potential PET-MAD and D3 (108 atoms): 161 s on 16 vCPUs (AMD EPYC).", "r²SCAN+rVV10 potentials and edges of a bulk crystal in our DFT code (6 atoms): 5 s on 16 vCPUs (AMD EPYC).", "HSE06 band edges of a bulk crystal in our DFT code (6 atoms): 21 s on 16 vCPUs (AMD EPYC).", "r²SCAN+rVV10 relaxation of a slab in our DFT code, 3 runs (36 to 108 atoms): 108 to 395 s each on 16 vCPUs (Intel Xeon).", "r²SCAN+rVV10 single point of a slab in our DFT code, 3 runs (36 to 108 atoms): 27 to 333 s each on 16 vCPUs (Intel Xeon)."]}